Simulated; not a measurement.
{"material": "R-3m NaTmS₂(10-14) on P-4m2 Si₃Ge(110) [diamond structure (100)]", "family": "junctions of semiconductors and insulators", "design": {"substrate": "Si3Ge", "film": "NaTmS2", "fit": 1}, "method": "One abrupt interface between two stoichiometric slabs in vacuum, at 0 K, with the film strained to the substrate. Indices are on the axes of each space group's standard setting. Each crystal was relaxed beforehand in r²SCAN+rVV10 in VASP. The learned potential PET-MAD ranked its faces and endings, and with D3 chose the arrangement, and but for magnetic metals and some other magnets set the film's thinning and inner displacements and each slab's far face, which DFT holds as they are. r²SCAN+rVV10 in our DFT code (PAW, 480 eV, dipole correction) relaxed up to 6 Å on each side of the interface, and the same atoms of each slab alone, for up to three pairs of endings. The values are those of the pair with the highest work of separation less the cost of its two cuts, which is the potential's less what the bare slabs gain in DFT. Band edges are those of the unstrained bulk crystals in HSE06, plus any spin–orbit shift from r²SCAN in VASP, lined up by the atoms' potentials in each slab's middle, and followed to the interface along any field there.", "check_against_measurements": {"summary": "The valence offsets were compared with published measurements on 103 pairs, whatever face was measured, and the conduction offsets on 40, many of them derived from measured gaps. They were 0.91 and 0.93 eV off (root mean square). Half of the valence offsets were within 0.38 eV, but 19 missed by over 1 eV, and the worst by 3.9 eV. Sorted afterwards, those with a face that is said to be made neutral by a partly filled plane, or with a warning of a field, did no better than predicting no change, and those with a gap of over 6 eV were about 1.2 eV off. The work and the dipole are unchecked. About a fifth of the library was added after this comparison: most of its magnets, ordered alloys and semimetals, every crystal of over 24 atoms, and those with Pr, Nd or a noble gas.", "properties": {"valence offset": {"bar": "missed, with a mean error in a change of 0.92 eV, against a bar of 0.35 and 1.76 for predicting no change", "least_change_taken_as_resolved": "0.95 eV"}, "conduction offset": {"bar": "missed, with a mean error in a change of 0.70 eV, against a bar of 0.35 and 1.42 for predicting no change", "least_change_taken_as_resolved": "0.95 eV"}}}, "known_limit": "Where our DFT code holds a lanthanide's 4f shell in the core, it uses pslibrary's PAW files with an added f projector. That projector was set by agreement with VASP, so a repeat in VASP isn't wholly independent.", "warnings": ["Under this face, Si₃Ge's ordered cell has planes with unlike shares of Si and Ge, where a random alloy's are alike. So its bare levels and the values belong to this ordering and ending, and needn't be the alloy's.", "The 4f electrons of Tm are held in the core, as for a trivalent atom, by pslibrary's PAW files with an added f projector that was set by agreement with VASP.", "Si₃Ge is a small ordered cell, which stands for a crystal whose mixed atoms are usually disordered. Its gap and band edges may differ from a random one's by a few tenths of an eV.", "Nothing tests how far the two crystals would react in time, or whether this interface could be grown. Other faces, endings or oxygen contents can give very different values."], "caution": "Some of these results are doubtful; see the notes after them.", "substrate": {"formula": "Si3Ge", "space_group": "P-4m2", "lattice_lengths_A": [3.868, 3.868, 5.496], "face": "(110)", "cells_in_the_ending": 1, "outer_planes_before_relaxing": "Si, SiGe at 1.4 Å, Si₂ at 2.7 Å (the cut goes through a plane of Si₂, and leaves it partly filled, with Si)", "on_the_relaxed_bare_face": "each element's outermost atom lies at a depth of 0.0 Å for Si and 0.5 Å for Ge", "hse06_gap_eV": 0.82, "r2scan_rvv10_gap_without_spin_orbit_coupling_eV": 0.47, "spin_orbit_coupling_included": true, "bare_ionisation_energy_eV": 4.98, "bare_electron_affinity_eV": 4.15}, "film": {"formula": "NaTmS2", "space_group": "R-3m", "lattice_lengths_A": [3.896, 3.896, 19.649], "face": "(10-14)", "cells_in_the_ending": 1, "outer_planes_before_relaxing": "NaTmS₂, NaTmS₂ at 2.9 Å", "on_the_relaxed_bare_face": "each element's outermost atom lies at a depth of 0.0 Å for S, 0.1 Å for Na and 0.3 Å for Tm", "note": "The lattice lengths are the unstrained crystal's, and the bare levels the strained film's.", "hse06_gap_eV": 3.17, "r2scan_rvv10_gap_without_spin_orbit_coupling_eV": 2.67, "spin_orbit_coupling_included": true, "bare_ionisation_energy_eV": 5.75, "bare_electron_affinity_eV": 2.59}, "fit": "2 cells of NaTmS₂(10-14) on 2 of Si₃Ge(110), with [20-2-1] along [1-1-1], in 60.1 Å² and 136 atoms; the film is strained by −0.5% and −2.4% in the plane and +1.0% along its normal", "values": {"valence_offset_eV": -1.49, "conduction_offset_eV": 0.86, "work_of_separation_J_per_m2": 0.66, "shortest_distance_across_A": 2.2, "interface_dipole_eV": -0.71, "alignment": "straddling (type I), with the lower conduction edge in Si₃Ge and the higher valence edge in Si₃Ge"}, "standard_errors": {}, "definitions": {"valence_offset_eV": "The film's valence edge less the substrate's.", "conduction_offset_eV": "The film's conduction edge less the substrate's.", "work_of_separation_J_per_m2": "The energy to part the interface into two relaxed slabs, with the film still strained.", "shortest_distance_across_A": "The shortest distance between an atom of the substrate and one of the film.", "interface_dipole_eV": "How far joining raises the film's levels against the substrate's, from where a common vacuum level puts them."}, "search": ["the learned potential PET-MAD, with D3's dispersion, relaxed 32 placings, and has a work of separation of 0.51 J/m² for this one", "Si₃Ge ends, before relaxing and in one cell of its face, in Si, SiGe at 1.4 Å, Si₂ at 2.7 Å (the cut goes through a plane of Si₂, and leaves it partly filled, with Si)", "NaTmS₂ ends, before relaxing and in one cell of its face, in NaTmS₂, NaTmS₂ at 2.9 Å", "Si₃Ge's indices are on its ordered cell's axes, and its (110) is the (100) face of its parent diamond structure", "the far face of Si₃Ge, away from the interface, is capped with hydrogen, which the count of atoms includes", "the potential has no spin, and was given Y in place of Tm"], "other_endings": [], "bonding": "shortest distance across 2.20 Å (S–Si, the film's atom first); contacts within 1.17 times their covalent radii and 0.7 Å of both atoms' shortest: S–Si 1.7 per nm² at 2.20 Å, Tm–Ge 1.7 per nm² at 3.04 Å, Na–Si 1.7 per nm² at 3.13 Å, Tm–Si 1.7 per nm² at 3.16 Å, Na–Ge 1.7 per nm² at 3.31 Å", "structure": {"cell_A": [[5.47, 5.496, 0.0], [-5.47, 5.496, 0.0], [0.0, 0.0, 57.6]], "symbols": "Si Ge Si Si Si Ge Si Si Si Ge Si Si Si Ge Si Si Si Ge Si Si Si Ge Si Si Si Ge Si Si Si Ge Si Si Si Ge Si Si H H H H Si Ge Si Si Si Ge Si Si Si Ge Si Si Si Ge Si Si Si Ge Si Si Si Ge Si Si Si Ge Si Si Si Ge Si Si Si Ge Si Si H H H H S Na Tm S S Na Tm S S Na Tm S S Na Tm S S Na Tm S S Na Tm S S Na Tm S S Na Tm S S Na Tm S S Na Tm S S Na Tm S S Na Tm S S Na Tm S S Na Tm S", "substrate_atoms": 80, "positions_from_the_learned_potential_A": [[-1.43, 6.9, 7.52], [-0.07, 0.07, 8.88], [-2.69, 8.21, 8.94], [1.35, 1.4, 10.25], [-1.34, 9.6, 10.25], [-2.74, 5.49, 11.61], [0.01, 2.76, 11.63], [-1.37, 6.9, 12.98], [1.37, 4.09, 12.99], [0.0, 0.0, 14.36], [2.74, 2.75, 14.36], [1.37, 1.4, 15.73], [-1.37, 9.59, 15.73], [-2.74, 5.5, 17.09], [0.0, 2.75, 17.09], [-1.37, 6.9, 18.46], [1.37, 4.09, 18.46], [0.0, 0.0, 19.83], [2.74, 2.75, 19.83], [1.37, 1.4, 21.2], [-1.37, 9.59, 21.2], [-2.74, 5.5, 22.56], [0.0, 2.75, 22.56], [-1.37, 6.9, 23.93], [1.37, 4.09, 23.93], [0.0, 0.0, 25.3], [2.74, 2.75, 25.3], [1.37, 1.41, 26.68], [-1.36, 9.57, 26.66], [-2.73, 5.48, 28.03], [-0.01, 2.76, 28.04], [-1.38, 6.88, 29.43], [1.35, 4.12, 29.42], [-5.19, 5.77, 30.86], [2.54, 2.59, 30.78], [-1.12, 9.41, 31.43], [-2.29, 6.05, 6.65], [-0.57, 7.74, 6.64], [-4.7, 4.77, 7.9], [1.96, 3.56, 8.03], [4.04, 6.9, 7.52], [-0.07, 5.57, 8.88], [-2.69, 2.71, 8.94], [1.35, 6.9, 10.25], [-1.34, 4.1, 10.25], [2.73, 5.49, 11.61], [0.01, 8.25, 11.63], [-1.37, 1.41, 12.98], [1.37, 9.59, 12.99], [0.0, 5.5, 14.36], [-2.74, 2.75, 14.36], [1.37, 6.9, 15.73], [-1.37, 4.09, 15.73], [2.74, 5.5, 17.09], [-0.0, 8.24, 17.09], [-1.37, 1.4, 18.46], [1.37, 9.59, 18.46], [0.0, 5.5, 19.83], [-2.74, 2.75, 19.83], [1.37, 6.9, 21.2], [-1.37, 4.09, 21.2], [2.74, 5.5, 22.56], [-0.0, 8.24, 22.56], [-1.37, 1.4, 23.93], [1.37, 9.59, 23.93], [0.0, 5.5, 25.3], [-2.74, 2.75, 25.3], [1.37, 6.9, 26.68], [-1.37, 4.09, 26.66], [2.76, 5.48, 28.03], [-0.01, 8.24, 28.05], [-1.35, 1.38, 29.43], [1.36, 9.58, 29.44], [0.19, 5.71, 30.86], [2.49, 7.97, 30.78], [-1.24, 3.82, 31.51], [3.18, 6.05, 6.65], [-0.57, 2.25, 6.64], [0.78, 4.77, 7.9], [-3.51, 3.56, 8.03], [2.56, 6.09, 50.96], [-0.21, 6.05, 50.8], [-3.03, 3.21, 50.63], [-0.31, 3.2, 50.7], [-2.95, 3.31, 47.98], [2.48, 6.0, 47.97], [-0.23, 3.28, 47.96], [2.46, 3.23, 47.85], [-0.24, 3.31, 45.19], [-3.0, 3.23, 45.09], [-0.26, 5.98, 45.09], [2.44, 5.9, 44.98], [-0.29, 6.0, 42.38], [-0.32, 3.18, 42.28], [2.42, 5.92, 42.28], [5.12, 5.84, 42.17], [2.39, 5.95, 39.57], [-0.37, 5.87, 39.47], [-3.1, 3.12, 39.47], [-0.4, 3.04, 39.36], [-3.09, 3.11, 36.69], [2.36, 5.81, 36.64], [-0.4, 3.09, 36.68], [2.28, 3.03, 36.49], [-0.44, 3.13, 33.54], [2.27, 8.49, 33.84], [-0.3, 5.88, 33.78], [2.32, 5.68, 33.85], [-0.18, 8.84, 50.96], [2.52, 3.3, 50.8], [-0.3, 0.47, 50.63], [-3.04, 5.95, 50.7], [-0.21, 0.56, 47.98], [-0.25, 8.75, 47.97], [-2.96, 6.03, 47.96], [-0.28, 5.98, 47.85], [-2.97, 6.06, 45.19], [-0.27, 0.48, 45.09], [2.47, 3.23, 45.09], [-0.3, 8.64, 44.98], [2.45, 3.26, 42.38], [-3.05, 5.92, 42.28], [-0.32, 8.67, 42.28], [2.39, 8.59, 42.17], [-0.34, 8.7, 39.57], [2.36, 3.12, 39.47], [-0.37, 0.37, 39.47], [-3.14, 5.79, 39.36], [-0.35, 0.4, 36.68], [-0.42, 8.6, 36.72], [-3.11, 5.83, 36.61], [-0.4, 5.8, 36.52], [-3.03, 5.83, 33.92], [5.07, 5.84, 33.84], [2.3, 3.03, 33.73], [-0.45, 8.59, 33.39]], "relaxed_positions_A": [[-1.43, 6.9, 7.52], [-0.07, 0.07, 8.88], [-2.69, 8.21, 8.94], [1.35, 1.4, 10.25], [-1.34, 9.6, 10.25], [-2.74, 5.49, 11.61], [0.01, 2.76, 11.63], [-1.37, 6.9, 12.98], [1.37, 4.09, 12.99], [0.0, 0.0, 14.36], [2.74, 2.75, 14.36], [1.37, 1.4, 15.73], [-1.37, 9.59, 15.73], [-2.74, 5.5, 17.09], [0.0, 2.75, 17.09], [-1.37, 6.9, 18.46], [1.37, 4.09, 18.46], [0.0, 0.0, 19.83], [2.74, 2.75, 19.83], [1.37, 1.4, 21.2], [-1.37, 9.59, 21.2], [-2.74, 5.5, 22.56], [0.0, 2.75, 22.56], [-1.37, 6.9, 23.93], [1.37, 4.09, 23.93], [0.0, 0.0, 25.3], [2.74, 2.75, 25.3], [1.36, 1.42, 26.65], [-1.38, 9.6, 26.69], [-2.72, 5.5, 27.94], [0.05, 2.74, 28.09], [-1.39, 6.85, 29.41], [1.36, 4.11, 29.54], [-5.4, 5.49, 30.73], [2.69, 2.62, 30.83], [-0.64, 8.87, 31.75], [-2.29, 6.05, 6.65], [-0.57, 7.74, 6.64], [-4.7, 4.77, 7.9], [1.96, 3.56, 8.03], [4.04, 6.9, 7.52], [-0.07, 5.57, 8.88], [-2.69, 2.71, 8.94], [1.35, 6.9, 10.25], [-1.34, 4.1, 10.25], [2.73, 5.49, 11.61], [0.01, 8.25, 11.63], [-1.37, 1.41, 12.98], [1.37, 9.59, 12.99], [0.0, 5.5, 14.36], [-2.74, 2.75, 14.36], [1.37, 6.9, 15.73], [-1.37, 4.09, 15.73], [2.74, 5.5, 17.09], [0.0, 8.24, 17.09], [-1.37, 1.4, 18.46], [1.37, 9.59, 18.46], [0.0, 5.5, 19.83], [-2.74, 2.75, 19.83], [1.37, 6.9, 21.2], [-1.37, 4.09, 21.2], [2.74, 5.5, 22.56], [0.0, 8.24, 22.56], [-1.37, 1.4, 23.93], [1.37, 9.59, 23.93], [0.0, 5.5, 25.3], [-2.74, 2.75, 25.3], [1.38, 6.89, 26.69], [-1.32, 4.06, 26.67], [2.74, 5.49, 28.11], [-0.02, 8.24, 28.02], [-1.37, 1.47, 29.49], [1.43, 9.6, 29.34], [-0.26, 5.29, 30.92], [1.03, 7.31, 31.05], [-2.51, 3.04, 30.85], [3.18, 6.05, 6.65], [-0.57, 2.25, 6.64], [0.78, 4.77, 7.9], [-3.51, 3.56, 8.03], [2.72, 6.1, 51.05], [-0.06, 6.05, 50.89], [-2.88, 3.22, 50.73], [-0.15, 3.2, 50.8], [-2.79, 3.31, 48.07], [2.64, 6.01, 48.06], [-0.07, 3.29, 48.06], [2.61, 3.23, 47.94], [-0.08, 3.31, 45.29], [-2.85, 3.23, 45.18], [-0.11, 5.98, 45.18], [2.59, 5.9, 45.08], [-0.13, 6.01, 42.48], [-0.16, 3.18, 42.37], [2.57, 5.93, 42.37], [5.28, 5.85, 42.27], [2.55, 5.96, 39.67], [-0.21, 5.87, 39.56], [-2.95, 3.13, 39.56], [-0.25, 3.05, 39.46], [-2.94, 3.12, 36.86], [2.47, 5.8, 36.69], [-0.26, 3.06, 36.77], [2.41, 2.98, 36.63], [-0.28, 3.05, 34.07], [2.45, 8.46, 33.94], [-0.3, 5.67, 33.94], [2.32, 5.62, 33.82], [-0.02, 8.84, 51.05], [2.68, 3.3, 50.89], [-0.14, 0.47, 50.73], [-2.89, 5.95, 50.8], [-0.06, 0.56, 48.07], [-0.1, 8.76, 48.06], [-2.8, 6.04, 48.06], [-0.12, 5.98, 47.94], [-2.81, 6.06, 45.29], [-0.11, 0.48, 45.18], [2.63, 3.23, 45.18], [-0.14, 8.65, 45.08], [2.6, 3.26, 42.48], [-2.9, 5.93, 42.37], [-0.16, 8.67, 42.37], [2.54, 8.6, 42.27], [-0.18, 8.7, 39.67], [2.52, 3.13, 39.56], [-0.21, 0.38, 39.56], [-2.98, 5.79, 39.46], [-0.21, 0.38, 36.87], [-0.28, 8.56, 36.85], [-3.0, 5.8, 36.73], [-0.32, 5.75, 36.63], [-2.98, 5.81, 34.06], [5.1, 5.81, 33.99], [2.33, 2.99, 33.95], [-0.42, 8.49, 33.91]], "largest_force_eV_per_A": 0.062}, "notes_on_the_results": {"warnings": ["Alone, the slab of Si₃Ge has states deep in its gap, as a face that isn't fully reconstructed does. Its bare levels, the dipole and the work may therefore be far from a real surface's, and so may the line-up where the crystals hardly bond.", "The joined cell has next to no gap in r²SCAN, so the offsets depend on how the states there are filled.", "The joined cell has rearranged, moving an atom of Si in Si₃Ge by 2.0 Å, and another search could end elsewhere.", "Alone, the slab of Si₃Ge has rearranged, moving an atom of Si by 2.3 Å. Its bare levels are that slab's, and the work is measured against it."]}, "run_times": ["structure search with the learned potential PET-MAD and D3 (136 atoms): 568 s on 16 vCPUs (AMD EPYC).", "r²SCAN+rVV10 potentials and edges of a bulk crystal in our DFT code, 2 runs (4 atoms): 4 to 8 s each on 16 vCPUs (AMD EPYC, Intel Xeon).", "HSE06 band edges of a bulk crystal in our DFT code (4 atoms): 7 s on 16 vCPUs (AMD EPYC).", "HSE06 band edges of a bulk crystal in our DFT code (4 atoms): 19 s on 16 vCPUs (AMD EPYC).", "r²SCAN+rVV10 relaxation of a slab in our DFT code, 3 runs (56 to 136 atoms): 60 to 694 s each on 16 vCPUs (Intel Xeon).", "r²SCAN+rVV10 single point of a slab in our DFT code, 3 runs (56 to 136 atoms): 46 to 310 s each on 16 vCPUs (Intel Xeon)."]}